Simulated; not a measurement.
{"film": "amorphous Ga₂O₃", "defect": "one added O", "series": "Added O atoms in amorphous Ga₂O₃, from site to site", "method": "Plane-wave PAW DFT in our DFT code, at the one k-point (¼, ¼, ¼) and at the film's own fixed lattice. r²SCAN found the structures, with the middle of a smooth cutoff at 330 eV in the searches and then at 540 eV. HSE06, DD-PBE0 and HISS are single points at those structures, at 510 eV. DD-PBE0 has 1/ε∞ = 0.307 of exact exchange, by the film's calculated ε∞, and HISS is a double range-separated hybrid. An even number of electrons was relaxed without spin, and then tested for a lower magnetic state in r²SCAN, but in the hybrids only at a peroxide's saddles with a narrow gap. \"HSE06, relaxed\" is no single point, but has each structure converged again in HSE06. At each charge DFT relaxed starting structures about the site. Where a first round of those gave a form of the wanted sort, with an even number of electrons, a learned potential proposed more. The lowest form of that sort was taken, which needn't be the lowest in the cell. Where hops were searched, it then settled, step by step, into any lower minimum that it reaches with its charge kept, either over less than 0.2 eV or, if that minimum is no hop away, by a way no higher than its lowest hop. The film wasn't annealed about it. At −2 the added O is an oxide ion like the rest, and is taken to be the one that is left over when all O are matched to the perfect film's sites by the least movement. At 0 two O are bonded, as a peroxide. The first starts lay within about 3.5 Å of the chosen O, and were followed wherever they relaxed to. The charge −1, which has one hole within 4.2 Å of the added O, was searched from their forms. A single hole counts as trapped if two atoms have at least 0.45 of its spin in r²SCAN, by Hirshfeld's moments. r²SCAN tends to spread a hole, and to distort the film too little about it. It may find none where a hybrid would, and the hybrids' single points may bind one too weakly. That, or a missed form, would make the correlation energy U too low. So a hole was also relaxed in HSE06 directly, with the metals pushed back from one O near the defect, and the spin set there. It began from r²SCAN's lowest minimum, or from the form with no hole, and r²SCAN's starts may include its result. In \"HSE06, relaxed\", levels and comparisons between sites take the lower of the two forms, unless that hole went over 4.2 Å away. Where it's over 0.1 eV the lower, those comparisons leave out the other methods' values that involve this charge, as a film's means always do. They leave out those values in every method where HSE06's hole didn't stay at the defect, and r²SCAN's lies over 0.2 eV above one that spread or went elsewhere. A hop moves the defect by over 1.5 Å, or changes which anions are bonded to each other. It keeps its charge all the way, and in r²SCAN has a barrier back of at least 0.15 eV. Ways on which the charge leaves for a band weren't aimed at, and don't count. An oxide ion often moves by pushing on the next, so any O within 3 Å of it may make that move. But where the spare's own place moves no more than 1.5 Å, it's called a rearrangement, and isn't ranked among the ion's hops. A peroxide's paths were searched without spin, so a lower one on which its two holes part would be missed. A hop's barrier is r²SCAN's highest saddle over the start, with no zero-point energy or correction for images. Where it has several, those within 0.1 eV of that one were tested too, and some lower ones, as where its prefactor is large. So was every saddle at which a peroxide's bond is over 1.6 Å long, or shared with a third O, as the hybrids raise those. Its rate adds the waiting time over any of them that lengthens the wait by a quarter or more in some method. An untested one may still be the slowest. A rate is along that one way, and counts no time in any minimum but the start. A hop's end may fall further. A single hop may be undone, so these aren't the activation energies of diffusion. Climbing-image nudged elastic bands (NEBs) ran towards the likeliest neighbouring minima. A saddle was sought at each hump, and any that converged was relaxed down both sides, until saddles, or NEBs with no hump, joined the two ends, or a few rounds had run. The lowest hops found are given, with each sort of end in turn. Rates are from harmonic transition-state theory with quantum modes and no thermal expansion, times Skodje and Truhlar's tunnelling factor for a parabolic barrier. A prefactor is one saddle's rate divided by exp(−barrier/kT), so it includes the zero-point energy, which the barrier leaves out. Every method's rate has r²SCAN's prefactor, in which any other mode within 15 cm⁻¹ of zero counts as 15. The modes are the whole cell's, at the lower cutoff. Structures and charges are r²SCAN's. A way that was still unjoined after a few rounds of NEBs was dropped, unless those put it under every joined hop, in which case more were run. In, Ga and Zn count as bonded to O, F or N within 2.65, 2.35 and 2.5 Å, and to Cl within 0.35 more. Two anions are bonded within 2.1 Å, or 2.3 with Cl. A metal's count of O leaves out an added O₂. Its bond to O is broken or made if it passes that length by 0.15 Å on both sides.", "film's_making": "The film is modelled by 8 cubic, periodic and stoichiometric cells of 180 atoms, with no surface and no hydrogen of their own. A learned potential cooled each from a melt, at 10 K/ps from 1,900 to 700 K, at no pressure. r²SCAN relaxed the cells to zero pressure, though a cube keeps a shear stress of about 1 GPa, and aged them: it put a vacancy (neutral, and +2) or a proton at each O, or a hydride beside each metal atom, relaxed, undid that and relaxed again, and kept any form that was over 0.04 eV lower with no O–O or metal–metal bond. A wider search can still find lower ones. A sputtered or ALD film isn't made so, and its structure may differ.", "known_errors": "At 14 sites of seven such defects in two compositions, r²SCAN's search was repeated with about twice the starts and paths. Two, of F and Cl in an O's place, found lower starts and hadn't ended. Of the others' 14 lowest barriers, eight stayed within 0.05 eV, and six fell, by 3 to 23%, so a lower hop is often missed. Converged again in cells four times as large, in r²SCAN at the lower cutoff, 13 barriers moved by 0.06 eV (root mean square; 4% of their mean), and one of them by about 20%. Another, which moves 26 atoms, didn't converge there. At the same structures, 94 r²SCAN barriers, none of them O₂'s, differed in VASP by 0.05 eV (root mean square; 4% of their mean), and the oxide ion's by 9%. Against the RPA at the same structures, 131 barriers of F, Cl, N₂ and the oxide ion differed by 8% in r²SCAN, 4% in HSE06, 5% in DD-PBE0 and 14% in HISS (root mean squares, over their mean of 1.3 eV). But 31 of a peroxide were on average 5% under the RPA's in r²SCAN, and 28% over it in HSE06, 33% in DD-PBE0 and 55% in HISS. These defects' prefactors weren't tested, and nor was the harmonic approximation.", "lab_check": "We know of no measured barrier or rate that is surely this defect's, so these values are unchecked.", "cell": {"atoms": "Ga72 O108", "side_Å": 12.74, "film's_density_g/cm³": 5.26}, "site": "cell 3, site 104, an O that was chosen at random, apart from its cell's others", "charges": [{"charge": "−2", "start": {"it_is": "an oxide ion", "its_anions": [{"atom": "O", "its_metals_(and_how_many_O_each_has)": "Ga at 1.88 Å (6 O), Ga at 1.89 Å (6 O), Ga at 2.01 Å (6 O)", "Bader_charge_e": -1.34}]}, "other_charges'_lowest_forms,_with_electrons_at_the_conduction_edge": {"0": {"away_Å": 5.9, "over_this_start,_with_that_move_but_no_barrier_eV": {"r²SCAN": 3.0, "HSE06": 3.37, "DD-PBE0": 4.41, "HISS": 4.14, "HSE06, relaxed": 3.41}}, "−1": {"away_Å": 0.3, "over_this_start,_with_that_move_but_no_barrier_eV": {"r²SCAN": 1.6, "HSE06": 2.04, "DD-PBE0": 2.59, "HISS": 2.55, "HSE06, relaxed": 2.06}}}, "search": "43 relaxations at neighbouring places, 31 NEBs and 30 saddles, some of which may be the same", "hops": [{"hop": "the spare oxide ion moves on", "found_by": "the search from cell 3, site 144, which reached this same start", "the_spare's_place_moves,_whichever_O_takes_it,_by_Å": 6.03, "saddles_on_the_way": 3, "film's_change": {"furthest_move": "O by 2.08 Å", "move_over_0.5_Å": "10 O and 3 Ga", "bonds_broken": "11 Ga–O", "bonds_made": "10 Ga–O"}, "saddle": {"its_unstable_mode_moves_most": "O", "moving_O's_metals": "Ga at 1.86 Å (5 O), Ga at 2.07 Å (6 O)", "atoms_within_3.5_Å_of_the_moving_O_xyz": "O 0.00 0.00 0.00; Ga 1.36 -0.09 1.26; Ga -1.32 -0.18 1.59; Ga -1.19 -0.48 -2.00; Ga 1.63 0.94 -1.54; O 0.13 0.85 2.43; O 2.64 -0.30 -0.37; O 0.65 -0.46 -2.59; O -2.03 1.07 -1.44; O -0.55 -1.97 1.79; O -1.54 -2.15 -1.19; Ga -0.56 -2.91 0.20; O -2.22 1.44 1.42; Ga -0.52 2.49 1.80; O 1.16 -2.86 -0.60; O 0.62 2.51 -1.84; Ga -1.12 2.72 -1.33; O -3.10 -0.90 0.57; O 2.59 2.23 -0.39; Ga 1.32 -2.20 -2.31; O 2.15 -1.26 2.45", "imaginary_wavenumber_cm⁻¹": 61}, "end": {"it_is": "an oxide ion", "its_anions": [{"atom": "O", "its_metals_(and_how_many_O_each_has)": "Ga at 1.98 Å (5 O), Ga at 1.98 Å (5 O), Ga at 1.98 Å (5 O), Ga at 2.17 Å (6 O)", "Bader_charge_e": -1.34}]}, "end_over_the_start_eV": {"r²SCAN": 0.32, "HSE06": 0.31, "DD-PBE0": 0.3, "HISS": 0.3, "HSE06, relaxed": 0.3}, "barrier_eV": {"r²SCAN": 0.82, "HSE06": 0.86, "DD-PBE0": 0.9, "HISS": 0.97, "HSE06, relaxed": 0.86}, "barrier's_range_across_methods": {"eV": 0.15, "percent_of_their_mean": 17}, "zero-point_change_eV": -0.03, "other_saddles_that_slow_it": [{"over_r²SCAN's_highest_eV": {"r²SCAN": -0.1, "HSE06": -0.13, "DD-PBE0": -0.16, "HISS": -0.21}, "imaginary_wavenumber_cm⁻¹": 87, "zero-point_change_eV": 0.0, "prefactor_THz": {"100 °C": 13.0, "250 °C": 15.0, "400 °C": 16.0}}], "rates": {"100 °C": {"prefactor_THz": 42.0, "log10_of_the_rate_per_second": {"r²SCAN": 2.5, "HSE06": 2.0, "DD-PBE0": 1.5, "HISS": 0.6, "HSE06, relaxed": 1.9}, "range_in_decades": 2.0}, "250 °C": {"prefactor_THz": 40.0, "log10_of_the_rate_per_second": {"r²SCAN": 5.6, "HSE06": 5.2, "DD-PBE0": 4.9, "HISS": 4.3, "HSE06, relaxed": 5.2}, "range_in_decades": 1.3}, "400 °C": {"prefactor_THz": 39.0, "log10_of_the_rate_per_second": {"r²SCAN": 7.3, "HSE06": 7.0, "DD-PBE0": 6.8, "HISS": 6.3, "HSE06, relaxed": 7.0}, "range_in_decades": 1.0}}, "notes": ["Its rates count the other saddle given too, while the barrier and the prefactor beside them are those of r²SCAN's highest alone. A height over it is from single points at both saddles, as the search left them, with spin tested only at a narrow gap. Relaxed HSE06 takes HSE06's.", "Much of the cell rearranges on the way, so its barrier and prefactor may depend strongly on the cell's size."]}, {"hop": "the spare oxide ion moves on", "found_by": "the search from cell 3, site 144, which reached this same start", "the_spare's_place_moves,_whichever_O_takes_it,_by_Å": 4.98, "saddles_on_the_way": 2, "film's_change": {"furthest_move": "O by 2.61 Å", "move_over_0.5_Å": "12 O and 4 Ga", "bonds_broken": "10 Ga–O", "bonds_made": "7 Ga–O"}, "saddle": {"its_unstable_mode_moves_most": "O", "moving_O's_metals": "Ga at 1.89 Å (5 O), Ga at 1.96 Å (5 O), Ga at 2.08 Å (5 O)", "atoms_within_3.5_Å_of_the_moving_O_xyz": "O 0.00 0.00 0.00; Ga -1.13 1.39 -0.59; Ga 0.56 0.82 1.69; Ga 1.87 -0.79 -0.47; Ga -0.41 -1.97 1.33; O -0.74 2.09 1.14; O 2.24 0.22 1.09; O 0.84 -2.38 0.04; O -0.28 1.41 -2.34; O 0.16 -0.73 2.65; O -2.52 0.41 -1.34; O -0.79 -1.66 -2.41; O 1.89 -0.55 -2.38; Ga 0.24 -0.24 -3.08; O -2.21 -1.81 1.34", "imaginary_wavenumber_cm⁻¹": 79}, "end": {"it_is": "an oxide ion", "its_anions": [{"atom": "O", "its_metals_(and_how_many_O_each_has)": "Ga at 1.88 Å (5 O), Ga at 1.92 Å (5 O), Ga at 1.93 Å (6 O)", "Bader_charge_e": -1.34}]}, "end_over_the_start_eV": {"r²SCAN": 0.72, "HSE06": 0.7, "DD-PBE0": 0.69, "HISS": 0.74, "HSE06, relaxed": 0.7}, "barrier_eV": {"r²SCAN": 1.01, "HSE06": 0.96, "DD-PBE0": 0.93, "HISS": 0.93, "HSE06, relaxed": 0.96}, "barrier's_range_across_methods": {"eV": 0.07, "percent_of_their_mean": 8}, "zero-point_change_eV": 0.06, "rates": {"100 °C": {"prefactor_THz": 3.1, "log10_of_the_rate_per_second": {"r²SCAN": -1.1, "HSE06": -0.5, "DD-PBE0": -0.1, "HISS": -0.1, "HSE06, relaxed": -0.4}, "range_in_decades": 1.0}, "250 °C": {"prefactor_THz": 4.6, "log10_of_the_rate_per_second": {"r²SCAN": 3.0, "HSE06": 3.4, "DD-PBE0": 3.7, "HISS": 3.7, "HSE06, relaxed": 3.5}, "range_in_decades": 0.7}, "400 °C": {"prefactor_THz": 5.6, "log10_of_the_rate_per_second": {"r²SCAN": 5.2, "HSE06": 5.6, "DD-PBE0": 5.8, "HISS": 5.8, "HSE06, relaxed": 5.6}, "range_in_decades": 0.6}}, "notes": ["Much of the cell rearranges on the way, so its barrier and prefactor may depend strongly on the cell's size."]}, {"hop": "the spare oxide ion moves on", "the_spare's_place_moves,_whichever_O_takes_it,_by_Å": 3.73, "saddles_on_the_way": 2, "film's_change": {"furthest_move": "O by 2.49 Å", "move_over_0.5_Å": "6 O and 2 Ga", "bonds_broken": "8 Ga–O", "bonds_made": "7 Ga–O"}, "saddle": {"its_unstable_mode_moves_most": "O", "moving_O's_metals": "Ga at 1.95 Å (5 O), Ga at 1.95 Å (5 O), Ga at 2.01 Å (5 O)", "atoms_within_3.5_Å_of_the_moving_O_xyz": "O 0.00 0.00 0.00; Ga -0.46 -0.65 1.78; Ga -0.29 -0.99 -1.66; Ga -0.12 1.84 -0.81; O -0.75 0.75 -2.20; O 0.73 -2.06 1.73; O 1.07 0.24 2.57; O -1.58 0.76 2.21; Ga 2.63 0.34 -1.06; O -0.55 -2.75 -0.72; O 1.65 -1.15 -2.08; O 1.70 1.96 -1.34; O -2.16 -1.62 1.16; O -0.04 2.81 0.86; Ga -2.79 0.36 0.90; Ga 0.71 1.98 2.30; Ga 2.31 -1.03 1.91; O 3.31 -0.99 0.24", "imaginary_wavenumber_cm⁻¹": 69}, "end": {"it_is": "an oxide ion", "its_anions": [{"atom": "O", "its_metals_(and_how_many_O_each_has)": "Ga at 1.88 Å (5 O), Ga at 1.89 Å (5 O), Ga at 1.92 Å (6 O)", "Bader_charge_e": -1.32}]}, "end_over_the_start_eV": {"r²SCAN": 1.09, "HSE06": 1.14, "DD-PBE0": 1.17, "HISS": 1.21, "HSE06, relaxed": 1.14}, "barrier_eV": {"r²SCAN": 1.53, "HSE06": 1.59, "DD-PBE0": 1.62, "HISS": 1.69, "HSE06, relaxed": 1.59}, "barrier's_range_across_methods": {"eV": 0.16, "percent_of_their_mean": 10}, "zero-point_change_eV": -0.02, "rates": {"100 °C": {"prefactor_THz": 32.0, "log10_of_the_rate_per_second": {"r²SCAN": -7.1, "HSE06": -7.9, "DD-PBE0": -8.4, "HISS": -9.3, "HSE06, relaxed": -8.0}, "range_in_decades": 2.2}, "250 °C": {"prefactor_THz": 35.0, "log10_of_the_rate_per_second": {"r²SCAN": -1.2, "HSE06": -1.8, "DD-PBE0": -2.1, "HISS": -2.7, "HSE06, relaxed": -1.8}, "range_in_decades": 1.6}, "400 °C": {"prefactor_THz": 36.0, "log10_of_the_rate_per_second": {"r²SCAN": 2.1, "HSE06": 1.7, "DD-PBE0": 1.4, "HISS": 0.9, "HSE06, relaxed": 1.7}, "range_in_decades": 1.2}}}, {"hop": "the spare oxide ion moves on", "the_spare's_place_moves,_whichever_O_takes_it,_by_Å": 4.47, "saddles_on_the_way": 3, "film's_change": {"furthest_move": "O by 2.01 Å", "move_over_0.5_Å": "8 O and 5 Ga", "bonds_broken": "10 Ga–O", "bonds_made": "6 Ga–O"}, "saddle": {"its_unstable_mode_moves_most": "O", "moving_O's_metals": "Ga at 1.90 Å (5 O), Ga at 2.20 Å (6 O)", "atoms_within_3.5_Å_of_the_moving_O_xyz": "O 0.00 0.00 0.00; Ga 0.45 -0.92 -1.61; Ga 0.41 -1.70 1.34; Ga 1.29 1.84 -0.79; Ga -2.01 0.72 -1.10; Ga -1.32 0.77 1.91; O -0.73 0.40 -2.41; O 1.63 -1.95 -0.29; O -2.06 1.72 0.50; O 0.31 1.70 2.25; O -0.74 -0.83 2.66; O 1.88 -0.61 2.12; O 2.81 0.90 -0.53; Ga 2.92 -0.50 0.59; O -1.20 -2.71 1.01; O -2.93 -0.97 -1.05; O -0.08 2.96 -1.51; O -0.53 -2.47 -2.17", "imaginary_wavenumber_cm⁻¹": 153}, "end": {"it_is": "an oxide ion", "its_anions": [{"atom": "O", "its_metals_(and_how_many_O_each_has)": "Ga at 1.86 Å (5 O), Ga at 1.90 Å (5 O), Ga at 1.94 Å (5 O)", "Bader_charge_e": -1.34}]}, "end_over_the_start_eV": {"r²SCAN": 0.77, "HSE06": 0.8, "DD-PBE0": 0.82, "HISS": 0.82, "HSE06, relaxed": 0.8}, "barrier_eV": {"r²SCAN": 1.54, "HSE06": 1.65, "DD-PBE0": 1.72, "HISS": 1.84, "HSE06, relaxed": 1.64}, "barrier's_range_across_methods": {"eV": 0.3, "percent_of_their_mean": 18}, "zero-point_change_eV": -0.05, "rates": {"100 °C": {"prefactor_THz": 1000.0, "log10_of_the_rate_per_second": {"r²SCAN": -5.8, "HSE06": -7.3, "DD-PBE0": -8.3, "HISS": -9.8, "HSE06, relaxed": -7.1}, "range_in_decades": 4.0}, "250 °C": {"prefactor_THz": 960.0, "log10_of_the_rate_per_second": {"r²SCAN": 0.2, "HSE06": -0.9, "DD-PBE0": -1.6, "HISS": -2.7, "HSE06, relaxed": -0.8}, "range_in_decades": 2.9}, "400 °C": {"prefactor_THz": 930.0, "log10_of_the_rate_per_second": {"r²SCAN": 3.4, "HSE06": 2.6, "DD-PBE0": 2.1, "HISS": 1.2, "HSE06, relaxed": 2.7}, "range_in_decades": 2.2}}, "notes": ["Much of the cell rearranges on the way, so its barrier and prefactor may depend strongly on the cell's size."]}], "barriers_of_the_other_hops_that_were_found,_in_r²SCAN_at_the_lower_cutoff_eV": [1.71, 1.78], "notes": ["While its hops were searched, it settled 0.11 eV under the first search's lowest form, in r²SCAN, and they start from there."]}, {"charge": "0", "start": {"it_is": "a peroxide ion", "bonds": ["O–O at 1.460 Å"], "its_anions": [{"atom": "O", "its_metals_(and_how_many_O_each_has)": "Ga at 1.95 Å (4 O), Ga at 1.97 Å (5 O)", "Bader_charge_e": -0.69}, {"atom": "O", "its_metals_(and_how_many_O_each_has)": "Ga at 1.91 Å (5 O), Ga at 2.03 Å (6 O)", "Bader_charge_e": -0.72}]}, "other_charges'_lowest_forms,_with_electrons_at_the_conduction_edge": {"−1": {"away_Å": 5.8, "over_this_start,_with_that_move_but_no_barrier_eV": {"r²SCAN": -1.4, "HSE06": -1.34, "DD-PBE0": -1.82, "HISS": -1.59, "HSE06, relaxed": -1.35}}, "−2": {"away_Å": 5.9, "over_this_start,_with_that_move_but_no_barrier_eV": {"r²SCAN": -3.0, "HSE06": -3.37, "DD-PBE0": -4.41, "HISS": -4.14, "HSE06, relaxed": -3.41}}}, "search": "36 relaxations at neighbouring places, 15 NEBs and 21 saddles, some of which may be the same", "hops": [{"hop": "the O–O bond passes to another pair of O", "saddles_on_the_way": 1, "film's_change": {"furthest_move": "O by 1.16 Å", "move_over_0.5_Å": "1 O", "bonds_broken": "1 Ga–O", "bonds_made": "1 Ga–O"}, "saddle": {"its_unstable_mode_moves_most": "O", "bonds": ["O–O at 1.835 Å", "O–O at 1.905 Å"], "its_anions": [{"atom": "O", "its_metals_(and_how_many_O_each_has)": "Ga at 1.87 Å (5 O), Ga at 1.98 Å (5 O)", "Bader_charge_e": -0.68}, {"atom": "O", "its_metals_(and_how_many_O_each_has)": "Ga at 1.85 Å (4 O), Ga at 2.02 Å (5 O), Ga at 2.18 Å (5 O)", "Bader_charge_e": -1.03}, {"atom": "O", "its_metals_(and_how_many_O_each_has)": "Ga at 1.82 Å (4 O), Ga at 1.98 Å (6 O), Ga at 2.17 Å (5 O)", "Bader_charge_e": -1.07}], "moving_O's_metals": "Ga at 1.87 Å (5 O), Ga at 1.98 Å (5 O)", "atoms_within_3.5_Å_of_the_moving_O_xyz": "O 0.00 0.00 0.00; O 1.10 -1.38 -0.51; Ga 0.36 0.20 -1.82; O -1.12 1.52 0.26; Ga -1.92 -0.49 0.10; O -1.27 0.86 -2.33; O -1.80 -1.00 1.91; Ga -0.06 2.44 1.42; O -1.77 -2.18 -0.81; O 1.87 1.17 -2.04; O 1.37 -0.80 2.66; Ga 2.84 -1.30 0.10; O 0.19 -1.22 -2.99; Ga -0.23 -1.80 2.72; O 1.71 2.72 0.90; O -0.21 1.48 2.98; O 3.29 0.47 0.29; Ga -2.23 2.21 -1.22; O -3.30 0.53 -0.58; Ga 2.70 2.06 -0.61", "imaginary_wavenumber_cm⁻¹": 316}, "end": {"it_is": "a peroxide ion", "bonds": ["O–O at 1.458 Å"], "its_anions": [{"atom": "O", "its_metals_(and_how_many_O_each_has)": "Ga at 1.88 Å (4 O), Ga at 2.12 Å (5 O)", "Bader_charge_e": -0.68}, {"atom": "O", "its_metals_(and_how_many_O_each_has)": "Ga at 1.89 Å (4 O), Ga at 2.08 Å (5 O)", "Bader_charge_e": -0.73}]}, "end_over_the_start_eV": {"r²SCAN": 0.39, "HSE06": 0.45, "DD-PBE0": 0.48, "HISS": 0.51, "HSE06, relaxed": 0.44}, "barrier_eV": {"r²SCAN": 1.03, "HSE06": 1.44, "DD-PBE0": 1.59, "HISS": 1.8, "HSE06, relaxed": 1.44}, "barrier's_range_across_methods": {"eV": 0.78, "percent_of_their_mean": 53}, "zero-point_change_eV": -0.05, "rates": {"100 °C": {"prefactor_THz": 38.0, "log10_of_the_rate_per_second": {"r²SCAN": -0.3, "HSE06": -5.9, "DD-PBE0": -7.8, "HISS": -10.8, "HSE06, relaxed": -5.9}, "range_in_decades": 10.5}, "250 °C": {"prefactor_THz": 30.0, "log10_of_the_rate_per_second": {"r²SCAN": 3.6, "HSE06": -0.4, "DD-PBE0": -1.8, "HISS": -3.9, "HSE06, relaxed": -0.4}, "range_in_decades": 7.5}, "400 °C": {"prefactor_THz": 27.0, "log10_of_the_rate_per_second": {"r²SCAN": 5.7, "HSE06": 2.6, "DD-PBE0": 1.6, "HISS": -0.1, "HSE06, relaxed": 2.6}, "range_in_decades": 5.8}}}], "barriers_of_the_other_hops_that_were_found,_in_r²SCAN_at_the_lower_cutoff_eV": [1.35, 1.62, 1.8, 2.13, 2.23, 2.42, 2.78], "notes": ["In r²SCAN, HSE06, DD-PBE0, HISS and relaxed HSE06, another charge's lowest form lies under the top of every hop that was found, so it may sooner change its charge in a film that has free electrons. Doing so in place may take more."]}], "note_on_the_runs": "A run of rough relaxations has up to four, with the time of all and the steps of the longest.", "run_times": ["rough r²SCAN relaxations of a search, in our DFT code, 33 runs (181 atoms): 182 to 2,512 s each on 4 vCPUs (AMD EPYC, Intel Xeon).", "rough r²SCAN bands, with their saddles and descents, in our DFT code, 76 runs (181 atoms): 230 to 8,879 s each on 4 vCPUs (AMD EPYC, Intel Xeon).", "r²SCAN saddle search and single point, in our DFT code, 5 runs (181 atoms): 244 to 491 s each on 8 vCPUs (AMD EPYC, Intel Xeon).", "single points in HSE06, DD-PBE0, HISS, with the search for lower states, in our DFT code, 6 runs (181 atoms): 39 to 77 s each on one H100.", "HSE06 saddle search and single point, in our DFT code, 3 runs (181 atoms): 24 to 34 s each on one H100.", "r²SCAN relaxation and single point, in our DFT code, 5 runs (181 atoms): 179 to 398 s each on 8 vCPUs (AMD EPYC, Intel Xeon).", "HSE06 relaxation and single point, in our DFT code, 2 runs (181 atoms): 440 to 530 s each on 16 vCPUs (AMD EPYC, Intel Xeon).", "the whole cell's rough r²SCAN force constants, by finite differences, in our DFT code, 8 runs (181 atoms): 173 to 215 s each on one H100.", "single points in HSE06, DD-PBE0, HISS, with the search for lower states, in our DFT code, 4 runs (181 atoms): 677 to 2,089 s each on 16 vCPUs (AMD EPYC, Intel Xeon).", "HSE06 relaxation and single point, in our DFT code, 3 runs (181 atoms): 21 to 24 s each on one H100.", "HSE06 saddle search and single point, in our DFT code, 2 runs (181 atoms): 788 to 793 s each on 16 vCPUs (AMD EPYC).", "the whole cell's rough r²SCAN force constants, by finite differences, in our DFT code (181 atoms): 13,062 s on 4 vCPUs (AMD EPYC).", "single points in r²SCAN, HSE06, DD-PBE0, HISS, with the search for lower states, in our DFT code, 2 runs (181 atoms): 38 to 44 s each on one H100."]}